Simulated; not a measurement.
{"property": "local vibrational modes of a defect", "host": "3C-SiC", "formula": "SiC", "defect": "P on a site of Si paired with a vacancy of Si", "symbol": "P_Si–v_Si", "charge": "0", "space_group_of_the_host": "F-43m", "series": ["Local modes of P on a site of Si paired with another defect, in 3C-SiC", "Local modes of P_Si–v_Si in 3C-SiC, by charge", "Local modes of P_Si–v_Si(0) across hosts"], "method": "Every value is calculated by DFT, and not measured, in the plane-wave PAW program VASP 6.6.1, and is in the meta-GGA r²SCAN unless it's under another method's name. The cell has 90 sites, on the lattice of r²SCAN in our DFT code, with one mean-value k-point, a cutoff of 500 eV and the PAW files C_GW_new, P_GW and Si. Each run began with a rough one in PBEsol. The form and spin that it starts from were the lowest at this charge in HSE06, in a search of many sites, shapes and spins in our DFT code, on an earlier build, in which this charge is stable for some Fermi levels. That leaves out states whose carrier spreads into the host's bands. Such a search misses a lower form in about 4% of cases. r²SCAN relaxed that start, and moved the light atom (P#1) by ±0.02 Å along three axes. The other force constants began as the perfect supercell's in r²SCAN, with guessed springs for new bonds. Those that a local mode needs were then calculated, by further moves along it, until at least 95% of it lay along calculated moves. That analysis is by our own code. To compare methods, the screened hybrid HSE06 and the GGAs PBEsol and RPBE were each set to relax the defect in that cell, and to move one light atom there along its stiffest axis. All keep that one lattice. Each method's own would change its values. There is no dispersion term, spin–orbit coupling, temperature or zero-point expansion of the lattice.", "lab_check": "For modes of heavier atoms, r²SCAN passed a check against 45 measured lines in semiconductors, with none in an oxide. It found no mode for one. Its harmonic values of the rest were 2.0% off on average and 9% at worst, and its changes between defects in one host were 8% off, with the right sign in 269 of the 270 that were over 3%. HSE06 was about 2% off, and PBEsol and RPBE 3 to 4% too low. Over both H and heavier atoms, 45 isotope shifts were 4.6% off. Most of the measured lines were read in abstracts, reviews and tables, and no mode in a gap of the host's bands was among them.", "known_error": "In 95 defects in oxides, nitrides and other crystals with wide gaps, a cell of about twice this size changed local modes by 0.5% on average and 2.6% at most, but for one that relaxed otherwise. A 2×2×2 k-mesh changed those of about 120 defects by 0.2% on average and 3% at most. Harder PAW files at 950 eV changed 115 defects' modes by 0.5% on average and 7% at most. Moving every atom changed three defects' by at most 0.2%. A mode near a band's edge can count as local in one cell and not in another, and one can be missed if it's weakly localised, above all in a gap, or if it lies mostly on a displaced neighbour. Under 1,000 cm⁻¹ HSE06's values, which come from its forces, are now and then rough. ", "definitions": "A local mode here lies outside the perfect crystal's phonon bands (over 1% above their top, or in a gap and 2.5% clear of them), and has at least 30% of its kinetic energy on the light atoms and their neighbours. The defect's other atoms may have modes of their own, which are given apart, and only where they were calculated and lie over 2% above the bands. The point group is that of the atoms within about 3 Å of the defect, to 0.05 Å. Modes that it makes degenerate are given as one, at their mean, since the cell's shape and its k-points can split them, and can lower the point group too. Wavenumbers are harmonic unless they're called anharmonic, and are for each element's commonest isotope. Whether a mode shows in infrared absorption or Raman scattering isn't calculated. A light atom's force constants and own wavenumbers are with every other atom held, along its three principal axes, and aren't lines of a spectrum. Its quartiles are those of the wavenumbers among which its kinetic energy along that axis is shared once all atoms move. Inside the host's bands these are rough, since they rest mostly on the perfect crystal's force constants, and are no sharp lines. A small v is a vacancy.", "notes": ["In the search another spin lay within about 0.1 eV, so its spin is undecided."], "structure_in_r²SCAN": {"shape": "One P lies on a 4-fold site of Si, with 4 C at 1.75 to 1.84 Å. A 4-fold site of Si is empty, 3.06 Å from the P.", "point_group": "Cs", "atoms_Å": {"P#1": "0.000 0.000 0.000", "C#2": "-0.964 -1.096 0.964", "C#3": "1.070 1.066 1.033", "C#4": "-1.036 1.063 -1.071", "C#5": "1.082 -1.030 -1.082", "C#6": "-0.979 1.197 3.355", "C#7": "-3.358 1.199 0.977", "C#8": "-3.364 -1.175 3.363"}, "largest_force_left_eV/Å": 0.004}, "electrons_in_r²SCAN": {"net_spin_μB": 3, "moments_in_the_atoms'_spheres_μB": {"C#2": 0.25, "C#6": 0.39, "C#7": 0.39, "C#8": 0.4}, "least_gap_within_one_spin_at_the_k_point_eV": 1.38, "energies_of_other_net_spins_above_it_unrelaxed_eV": {"1 μB": 0.09, "5 μB": 2.47}}, "top_of_the_host's_phonon_bands_in_r²SCAN": "965 cm⁻¹, from the force constants of a perfect cell of 216 sites. Those lack the long-range field of the longest longitudinal optical waves, which may lie higher, or in a gap. Without that field a gap among the optical bands can also close, and a mode in it then isn't listed.", "local_modes": "In r²SCAN none was found about P#1, whose motion is shared among the host's own modes, or only weakly localised.", "light_atoms_in_r²SCAN": [{"atom": "P#1", "neighbours_Å": {"C#2": 1.749, "C#3": 1.83, "C#4": 1.83, "C#5": 1.845}, "principal_axes": [{"axis": "0.44 0.79 -0.42", "force_constant_eV/Å²": 31.8, "own_wavenumber_cm⁻¹": 528, "quartiles_cm⁻¹": [320, 400, 590]}, {"axis": "-0.70 0.01 -0.72", "force_constant_eV/Å²": 29.9, "own_wavenumber_cm⁻¹": 512, "quartiles_cm⁻¹": [360, 440, 580]}, {"axis": "0.56 -0.61 -0.56", "force_constant_eV/Å²": 26.3, "own_wavenumber_cm⁻¹": 480, "quartiles_cm⁻¹": [310, 410, 560]}]}], "own_wavenumber_of_P#1_along_its_stiffest_axis": {"by_method_cm⁻¹": {"r²SCAN": 528, "HSE06": 532, "PBEsol": 528, "RPBE": 525}, "methods'_range_as_%_of_their_mean": 1.3}, "bonds_by_method_Å": {"P#1–C#2": {"r²SCAN": 1.749, "HSE06": 1.749, "PBEsol": 1.756, "RPBE": 1.76}}, "host_crystal": {"primitive_cell_Å": ["2.1783 -2.1783 0.0000", "-2.1783 0.0000 -2.1783", "2.1783 2.1783 0.0000"], "supercell_matrices": {"90 sites": [[1, 2, 4], [-1, 3, 1], [-4, -3, -2]]}}, "run_times": ["r²SCAN relaxation, force constants and local modes, in VASP, in the small cell (89 atoms): 1,476 s on 16 vCPUs (AMD EPYC).", "HSE06 relaxation and displacements, in VASP, in the small cell (89 atoms): 933 s on 32 vCPUs (AMD EPYC).", "PBEsol relaxation and displacements, in VASP, in the small cell (89 atoms): 344 s on 16 vCPUs (AMD EPYC).", "RPBE relaxation and displacements, in VASP, in the small cell (89 atoms): 414 s on 16 vCPUs (AMD EPYC).", "r²SCAN single point at another spin, in VASP, in the small cell, 2 runs (89 atoms): 89 to 101 s each on 16 vCPUs (AMD EPYC)."]}